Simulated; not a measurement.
{"formula": "SrB2O2(OH)4", "space_group": "C2/c", "property": "a calculation that gave no result", "of": {"calculation": "Bader's analysis"}, "method": {"name": "Bader's analysis, for the crystal as relaxed in r²SCAN", "program": "dft"}, "notes": ["The remaining notes are on the crystal's structure and ground state.", "The gap in r²SCAN is typically 20 to 30% too narrow, by our tests."], "structure": {"cell": {"a": 10.483, "b": 9.872, "c": 4.468, "beta": 90.76}, "sites": [["Sr", "4e", 0, 0.2084, 0.25], ["H", "8f", 0.1204, 0.476, 0.1185], ["H", "8f", 0.2053, 0.2729, 0.767], ["B", "8f", 0.2114, 0.0663, 0.6902], ["O", "8f", 0.146, 0.4199, 0.2898], ["O", "8f", 0.1481, 0.1965, 0.7808], ["O", "8f", 0.1707, 0.0435, 0.3811]], "relaxed_in": "r²SCAN", "starting_structure": "a guess, made by putting other elements into another crystal's structure, and relaxing or resizing it with learned potentials"}, "ground_state": {"method": "r²SCAN", "program": "dft", "energy_above_hull_meV_per_atom": 0, "magnetic_order": "none"}, "notes_on_the_results": {"notes": ["The DFT code has no result, since this run didn't finish."]}, "run_times": {"this_calculation": ["r²SCAN single point with Bader charges, stopped by an error, 3 runs (26 atoms, 168 k-points): 2.0 to 2.5 min each on 16 vCPUs (Intel Xeon), summing to 6.9 min."]}}